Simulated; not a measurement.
{"formula": "V14MoIr", "space_group": "P4/mmm", "property": "Bader charges", "method": {"name": "r²SCAN, with Bader's analysis of the density", "program": "our DFT code", "known_error": "In our tests on over 100 crystals, our DFT code's and VASP's mean charges of an element differed by 0.01 e in the median, and by about 0.3 e at most, in perchlorates, where our DFT code's match a calculation with all the electrons."}, "notes": ["Sites are numbered by element in the order of the structure's list, and are given only where an element's atoms differ by 0.05 e or more.", "A Bader charge is not an oxidation state: in a salt it's usually smaller, and in an alloy it also counts how the atoms share the space.", "Our own script averages the atoms' charges, and gives any maximum of the density on a bond between two like atoms of a non-metal or metalloid to those atoms.", "Electrons between the atoms, as in an electride, count as an atom's unless the density has a maximum there.", "The values leave out spin–orbit coupling.", "The remaining notes are on the crystal's structure and ground state.", "r²SCAN can give a metal moments that are too large, or that the real one lacks, and can choose the wrong order."], "values": {"mean_charges_e": {"V": 0.24, "Mo": -1.11, "Ir": -2.28}, "charges_of_unlike_sites_e": {"V1": 0.07, "V2": 0.2, "V3": 0.32, "V4": 0.04, "V5": 0.3}, "mean_basin_volumes_Å3": {"V": 12.3, "Mo": 19.0, "Ir": 22.4}}, "structure": {"cell": {"a": 5.98, "c": 5.988}, "sites": [["V", "1a", 0, 0, 0], ["V", "1c", 0.5, 0.5, 0], ["V", "2e", 0, 0.5, 0.5], ["V", "2f", 0, 0.5, 0], ["V", "8r", 0.2499, 0.2499, 0.2477], ["Mo", "1b", 0, 0, 0.5], ["Ir", "1d", 0.5, 0.5, 0.5]], "relaxed_in": "r²SCAN", "starting_structure": "a guess, made by putting other elements into another crystal's structure, and relaxing or resizing it with learned potentials"}, "ground_state": {"method": "r²SCAN", "program": "our DFT code", "energy_above_hull_meV_per_atom": 11, "magnetic_order": "ferromagnetic"}, "run_times": {"this_property": ["Our DFT code, r²SCAN single point with Bader charges (16 atoms, 1,008 k-points, spin-polarised): 2.5 min on 16 vCPUs (AMD EPYC)."]}}